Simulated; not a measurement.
{"formula": "Ba2GdInS5", "space_group": "Cmc2_1", "property": "magnetic ground state among collinear orders", "method": {"name": "r²SCAN+rVV10", "program": "dft", "known_error": "On compounds whose moments are Gd's in our tests, it told rightly whether a magnet has a net moment or is an antiferromagnet in 74 of 88, and gave a net moment to 14 of the 68 antiferromagnets. Its competing phases and elements may have used any of our builds. Put on one zero, their energies agreed within 0.13 meV per atom in nine of ten, but about one magnetic run in fifty ended in another state."}, "notes": ["The moments are spins alone, and a site's is that within a sphere whose radius is about 0.4 of its atom's shortest bond.", "The gap in r²SCAN+rVV10 is typically 20 to 30% too narrow, by our tests."], "caution": "Some of these results are doubtful; see the notes after them.", "structure": {"cell": {"a": 4.141, "b": 18.016, "c": 12.88}, "sites": [["Ba", "4a", 0, 0.1145, 0], ["Ba", "4a", 0, 0.1336, 0.3705], ["Gd", "4a", 0, 0.2121, 0.6651], ["In", "4a", 0, 0.4521, 0.2412], ["S", "4a", 0, 0.0497, 0.6329], ["S", "4a", 0, 0.2892, 0.0259], ["S", "4a", 0, 0.3163, 0.3105], ["S", "4a", 0, 0.359, 0.6823], ["S", "4a", 0, 0.4942, 0.912]], "relaxed_in": "r²SCAN+rVV10", "starting_structure": "a guess, made by putting other elements into a known structure and scaling its cell"}, "values": {"magnetic_order": "antiferromagnetic", "kind_of_order_is_decided_in_this_method": true, "net_moment_μB_per_formula_unit": 0.0, "site_moments_μB": {"Gd": [6.95, -6.95]}, "list_of_orders": [{"order": "the ground state's order (spins opposed in all of the Gd–Gd pairs at 4.14 Å, half at 6.90 Å and half at 9.24 Å)", "energy_meV_per_magnetic_atom": -1.1}, {"order": "spins opposed in none of the Gd–Gd pairs at 4.14 Å, all at 6.90 Å and none at 9.24 Å", "energy_meV_per_magnetic_atom": -0.1}, {"order": "spins opposed in none of the Gd–Gd pairs at 4.14 Å, all at 6.90 Å and all at 9.24 Å", "energy_meV_per_magnetic_atom": -0.1}, {"order": "spins opposed in none of the Gd–Gd pairs at 4.14 Å, half at 6.90 Å and all at 9.24 Å", "energy_meV_per_magnetic_atom": 0.0}, {"order": "parallel spins", "energy_meV_per_magnetic_atom": 0}]}, "ground_state": {"method": "r²SCAN+rVV10", "program": "dft", "energy_above_hull_meV_per_atom": 6}, "notes_on_the_results": {"notes": ["By their coarse meshes of k-points, the list's energies can be several meV off.", "Spins are opposed in all of the Gd–Gd pairs at 4.14 Å. The spins form (110) layers 1.7 to 2.3 Å apart, two up and two down.", "This is the lowest state found from seven collinear starts. The list's distances and energies, per Gd, are from rougher runs with fewer k-points, on the structure relaxed from parallel spins. With the full k-points, and relaxed only where that promised a gain, this state lies 1.1 meV per Gd below parallel spins. Relaxing this order promised next to no gain, so its structure is the one to which the parallel start relaxed. The list leaves out further states, from 0.0 up."]}}